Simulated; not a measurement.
{"formula": "Ag2P2O7", "space_group": "C2/m", "property": "altermagnetism and spin splitting", "method": {"name": "r²SCAN", "program": "dft", "known_error": "Its classing of a given order agreed with a second analysis for all 137 antiferromagnets in our tests, so it is as sure as the calculated order and structure."}, "notes": ["In the calculated order, spins are opposed in all of the Ag–Ag pairs at 3.45 Å and in none at 3.73 Å. The real crystal's pattern can be another.", "The remaining notes are on the crystal's structure and ground state.", "r²SCAN can choose the wrong magnetic order, or give one to a crystal that really has none."], "caution": "The crystal's structure or ground state is in some doubt; see the notes after the results.", "structure": {"cell": {"a": 7.205, "b": 8.866, "c": 4.581, "beta": 107.91}, "sites": [["Ag", "4g", 0, 0.3053, 0], ["P", "4i", 0.1974, 0, 0.4163], ["O", "2c", 0, 0, 0.5], ["O", "4i", 0.3638, 0, 0.7247], ["O", "8j", 0.207, 0.1434, 0.2423]], "relaxed_in": "r²SCAN", "starting_structure": "a guess, made by putting other elements into another crystal's structure, and relaxing or resizing it with learned potentials"}, "values": {"is_altermagnet": false, "largest_spin_moment_within_a_sphere_μB": 0.44}, "ground_state": {"method": "r²SCAN", "program": "dft", "energy_above_hull_meV_per_atom": 9, "magnetic_order": "antiferromagnetic"}, "notes_on_the_results": {"notes": ["It isn't an altermagnet, since a translation takes one spin's atoms to the other's, which makes the two spins' bands the same at every k-point. None of the orders that were searched is one.", "The remaining notes are on the crystal's structure and ground state.", "The crystal's relaxation began in space group C2/c with 22 atoms in the primitive cell, and ended within 0.03 Å of the higher symmetry of space group C2/m.", "The crystal lies 9 meV per atom above another structure of this formula, one built by analogy with a form of Pd₂P₂O₇, in space group C2/c.", "Without a U, the gap in r²SCAN of a compound with moments on an open d shell can be several times too narrow."]}}